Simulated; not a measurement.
{"formula": "SrSi(AsO4)2", "space_group": "C2/m", "property": "band gap", "method": {"name": "HSE06, without phonons or spin–orbit coupling, but for the values that name the coupling", "program": "dft"}, "notes": ["Coordinates of k are in the reciprocal axes of the conventional cell."], "structure": {"cell": {"a": 7.902, "b": 5.207, "c": 7.33, "beta": 93.94}, "sites": [["Sr", "2a", 0, 0, 0], ["Si", "2c", 0, 0, 0.5], ["As", "4i", 0.3672, 0, 0.6992], ["O", "4i", 0.2198, 0, 0.5239], ["O", "4i", 0.3104, 0, 0.9123], ["O", "8j", 0.0066, 0.2365, 0.3214]], "relaxed_in": "r²SCAN", "starting_structure": "a guess, made by putting other elements into a structure that a learned potential had relaxed, and scaling its cell"}, "values": {"band_gap_eV": 5.56, "gap_type": "indirect", "valence_top_at": "zone-boundary point k = (1, 0, 0)", "conduction_bottom_at": "Γ", "least_direct_gap_eV": 5.7, "least_direct_gap_at": "Γ", "band_gap_with_spin_orbit_eV": 5.56}, "ground_state": {"method": "r²SCAN", "program": "dft", "energy_above_hull_meV_per_atom": 71, "band_gap_eV": 4.3, "magnetic_order": "none"}, "notes_on_the_results": {"notes": ["Spin–orbit coupling doesn't change the gap in r²SCAN on this structure, and so is taken not to change HSE06's."], "on_the_method": {"known_error": "In our tests on crystals other than halides to which it gave 4 to 6 eV, HSE06 missed 14 measured band gaps by 0.4 eV on average, nearly always too narrow, and 28 edges of absorption by as much, either way."}}, "run_times": {"this_property": ["HSE06 single point with band energies (12 atoms, 48 k-points, bands at 3 k-points): 14 s on 16 vCPUs (AMD EPYC).", "r²SCAN+SOC single point with band energies (12 atoms, 64 k-points, with a search for the band edges over many further k-points): 13 s on 16 vCPUs (AMD EPYC).", "Together these used 7.2 vCPU-minutes.", "Of these, the runs added for a study of the band edges with spin–orbit coupling (methods run: r²SCAN+SOC) used 3.5 vCPU-minutes.", "A calculation may also rest on runs that weren't added for it."]}}